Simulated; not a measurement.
{"series": "The (30-32) twin boundary in WC type crystals", "what_changes": "the crystal", "about": "These values are gathered from the members' own records, and the series may have further members that aren't given here. A pair of members is compared in the methods that have both. The methods disagree on it if two put it in opposite orders, each by more than any stated margin, and it's otherwise too close to tell if one is within that margin. Signs are counted likewise. A percentage is null where the mean size is within the margin. Agreement between methods doesn't show that they're right.", "quantities": [{"quantity": "the boundary's energy, in J/m²"}, {"quantity": "the work of separation, in J/m²"}, {"quantity": "the excess volume, in Å³/Å²", "methods_and_checks": ["DFT at 0 K in the DFT code, on the lowest form that a search with potentials found, but for any that was set aside. r²SCAN relaxed it, and PBEsol and RPBE are single points, scaled to their own bulk volumes. The boundary has the crystal's own composition. The parted faces keep the boundary's repeat, with no larger reconstruction, and may keep part of the boundary. A larger repeat or a further search may find a weaker cut. Our energies of conducting compounds' boundaries have no lab check, as we found no usable measurement."], "members": [{"member": "MoP", "r²SCAN": 0.5}, {"member": "TaN", "note": "Few or none of the search's random starts led straight to this form, so a lower one may well exist. ", "r²SCAN": 0.47}, {"member": "WC", "r²SCAN": 0.13}]}]}